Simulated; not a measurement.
{"formula": "Ba4YIr3O12", "space_group": "C2/m", "property": "a calculation that gave no result", "of": {"calculation": "magnetocrystalline anisotropy", "settings": {"functional": "r2SCAN", "self-consistent": false}}, "method": {"name": "magnetocrystalline anisotropy, for the crystal as relaxed in r²SCAN", "program": "dft"}, "notes": ["The remaining notes are on the crystal's structure and ground state.", "The ground state's two gaps alone don't show whether spin–orbit coupling has inverted the bands.", "The magnetic orders were compared without spin–orbit coupling, which is strong on Ir, and can change which is lowest.", "r²SCAN can choose the wrong magnetic order, or give one to a crystal that really has none."], "caution": "The crystal's structure or ground state is in some doubt; see the notes after the results.", "structure": {"cell": {"a": 10.121, "b": 5.928, "c": 10.431, "beta": 110.66}, "sites": [["Ba", "4i", 0.1278, 0, 0.3859], ["Ba", "4i", 0.2833, 0, 0.8586], ["Y", "2a", 0, 0, 0], ["Ir", "2d", 0, 0.5, 0.5], ["Ir", "4i", 0.4217, 0, 0.2421], ["O", "4i", 0.2286, 0, 0.1189], ["O", "4i", 0.3798, 0, 0.6186], ["O", "8j", 0.0321, 0.2613, 0.8645], ["O", "8j", 0.1153, 0.2608, 0.6315]], "relaxed_in": "r²SCAN", "starting_structure": "a guess, made by putting other elements into another crystal's structure, and relaxing or resizing it with learned potentials"}, "ground_state": {"method": "r²SCAN", "program": "dft", "energy_above_hull_meV_per_atom": 0, "magnetic_order": "antiferromagnetic"}, "notes_on_the_results": {"notes": ["The anisotropy is not settled, since second variation couldn't be solved, and self-consistent runs alone aren't made for an order of so low a symmetry. The finest k-mesh has 147 points, with a smearing of 0.1 eV.", "The remaining notes are on the crystal's structure and ground state.", "Without a U, the gap in r²SCAN of a compound with moments on an open d shell can be several times too narrow."]}, "run_times": {"this_calculation": ["r²SCAN single point with force-theorem magnetic anisotropy, stopped by an error (20 atoms, 147 k-points, spin-polarised): 2.2 min on 16 vCPUs (AMD EPYC).", "r²SCAN single point (20 atoms, 147 k-points, spin-polarised): 78 s on 16 vCPUs (AMD EPYC).", "pymatgen, Ewald sums of magnetic dipoles: 1 s on 4 vCPUs (AMD EPYC).", "Together these used 56 vCPU-minutes."]}}